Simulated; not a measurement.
{"material": "F-43m ZnS(110) on Cc Cu₂SnS₃(010)", "family": "junctions of semiconductors and insulators", "design": {"substrate": "Cu2SnS3", "film": "ZnS", "fit": 1}, "method": "One abrupt interface between two stoichiometric slabs in vacuum, at 0 K, with the film strained to the substrate. Indices are on the axes of each space group's standard setting. Each crystal was relaxed beforehand in r²SCAN+rVV10 in VASP. The learned potential PET-MAD ranked its faces and endings, and with D3 chose the arrangement, and but for magnetic metals and some other magnets set the film's thinning and inner displacements and each slab's far face, which DFT holds as they are. r²SCAN+rVV10 in our DFT code (PAW, 480 eV, dipole correction) relaxed up to 6 Å on each side of the interface, and the same atoms of each slab alone, for up to three pairs of endings. The values are those of the pair with the highest work of separation less the cost of its two cuts, which is the potential's less what the bare slabs gain in DFT. Band edges are those of the unstrained bulk crystals in HSE06, plus any spin–orbit shift from r²SCAN in VASP, lined up by the atoms' potentials in each slab's middle, and followed to the interface along any field there.", "check_against_measurements": {"summary": "The valence offsets were compared with published measurements on 103 pairs, whatever face was measured, and the conduction offsets on 40, many of them derived from measured gaps. They were 0.91 and 0.93 eV off (root mean square). Half of the valence offsets were within 0.38 eV, but 19 missed by over 1 eV, and the worst by 3.9 eV. Sorted afterwards, those with a face that is said to be made neutral by a partly filled plane, or with a warning of a field, did no better than predicting no change, and those with a gap of over 6 eV were about 1.2 eV off. The work and the dipole are unchecked. About a fifth of the library was added after this comparison: most of its magnets, ordered alloys and semimetals, every crystal of over 24 atoms, and those with Pr, Nd or a noble gas.", "properties": {"valence offset": {"bar": "missed, with a mean error in a change of 0.92 eV, against a bar of 0.35 and 1.76 for predicting no change", "least_change_taken_as_resolved": "0.95 eV"}, "conduction offset": {"bar": "missed, with a mean error in a change of 0.70 eV, against a bar of 0.35 and 1.42 for predicting no change", "least_change_taken_as_resolved": "0.95 eV"}}}, "known_limit": "Our DFT code often warns that a k-mesh, which is shifted off Γ, lacks the crystal's symmetry. For 107 bulk crystals with that warning, the HSE06 gaps were within 0.1 eV of VASP's. Its effect on the slabs is untested.", "warnings": ["Nothing tests how far the two crystals would react in time, or whether this interface could be grown. Other faces, endings or oxygen contents can give very different values."], "caution": "Some of these results are doubtful; see the notes after them.", "substrate": {"formula": "Cu2SnS3", "space_group": "Cc", "lattice_lengths_A": [6.613, 11.466, 6.634], "face": "(010)", "cells_in_the_ending": 1, "outer_planes_before_relaxing": "CuSnS₂, Cu₂S₂ at 1.9 Å", "on_the_relaxed_bare_face": "each element's outermost atom lies at a depth of 0.0 Å for S, 0.7 Å for Cu and 0.8 Å for Sn", "hse06_gap_eV": 0.6, "r2scan_rvv10_gap_without_spin_orbit_coupling_eV": 0.04, "spin_orbit_coupling_included": true, "bare_ionisation_energy_eV": 5.62, "bare_electron_affinity_eV": 5.01}, "film": {"formula": "ZnS", "space_group": "F-43m", "lattice_lengths_A": [5.37, 5.37, 5.37], "face": "(110)", "cells_in_the_ending": 1, "outer_planes_before_relaxing": "ZnS, ZnS at 1.9 Å", "on_the_relaxed_bare_face": "each element's outermost atom lies at a depth of 0.0 Å for S and 0.6 Å for Zn", "note": "The lattice lengths are the unstrained crystal's, and the bare levels the strained film's.", "hse06_gap_eV": 3.4, "r2scan_rvv10_gap_without_spin_orbit_coupling_eV": 2.7, "spin_orbit_coupling_included": true, "bare_ionisation_energy_eV": 6.78, "bare_electron_affinity_eV": 3.38}, "fit": "2 cells of ZnS(110) on 1 of Cu₂SnS₃(010), with [1-12] along [100], in 41.3 Å² and 88 atoms; the film is strained by +0.9% and +0.4% in the plane and −0.4% along its normal", "values": {"valence_offset_eV": -1.51, "conduction_offset_eV": 1.29, "work_of_separation_J_per_m2": 1.31, "shortest_distance_across_A": 2.29, "interface_dipole_eV": -0.35, "alignment": "straddling (type I), with the lower conduction edge in Cu₂SnS₃ and the higher valence edge in Cu₂SnS₃"}, "standard_errors": {}, "definitions": {"valence_offset_eV": "The film's valence edge less the substrate's.", "conduction_offset_eV": "The film's conduction edge less the substrate's.", "work_of_separation_J_per_m2": "The energy to part the interface into two relaxed slabs, with the film still strained.", "shortest_distance_across_A": "The shortest distance between an atom of the substrate and one of the film.", "interface_dipole_eV": "How far joining raises the film's levels against the substrate's, from where a common vacuum level puts them."}, "search": ["the learned potential PET-MAD, with D3's dispersion, relaxed 32 placings of 2 pairs of endings, and has a work of separation of 1.35 J/m² for this one", "Cu₂SnS₃ ends, before relaxing and in one cell of its face, in CuSnS₂, Cu₂S₂ at 1.9 Å", "ZnS ends, before relaxing and in one cell of its face, in ZnS, ZnS at 1.9 Å"], "other_endings": ["in the same DFT with Cu₂SnS₃ ending in CuS, CuSnS₂ at 2.0 Å (the cut goes through a plane of Cu₂S₂, and leaves it partly filled, with CuS), which ranks 0.63 J/m² behind: valence offset −0.92 eV, conduction offset +1.88 eV, dipole +0.06 eV and work of separation 0.70 J/m², with a bare ionisation energy of 5.80 eV for Cu₂SnS₃ and S–Cu nearest across (its joined cell's furthest atom, of Cu, moved 0.72 Å)"], "bonding": "shortest distance across 2.29 Å (S–Cu, the film's atom first); contacts within 1.17 times their covalent radii and 0.7 Å of both atoms' shortest: S–Cu 2.4 per nm² at 2.29 Å, Zn–S 4.8 per nm² at 2.32–2.33 Å, S–Sn 2.4 per nm² at 2.52 Å", "structure": {"cell_A": [[6.613, 0.0, 0.0], [2.225, 6.25, 0.0], [0.0, 0.0, 53.76]], "symbols": "Cu S S Sn S Cu Cu S Sn S S Cu Cu S S Sn S Cu Cu S Sn S S Cu Cu S S Sn S Cu Cu S Sn S S Cu Cu S S Sn S Cu Cu S Sn S S Cu Zn S Zn S Zn S Zn S Zn S Zn S Zn S Zn S Zn S Zn S Zn S Zn S Zn S Zn S Zn S Zn S Zn S Zn S Zn S Zn S", "substrate_atoms": 48, "positions_from_the_learned_potential_A": [[0.35, 0.28, 7.52], [6.77, 2.39, 6.85], [4.48, 5.66, 6.79], [4.72, 3.4, 7.47], [7.67, 5.45, 8.76], [7.72, 3.14, 8.79], [5.48, 6.21, 8.79], [3.24, 2.29, 8.99], [2.3, 6.19, 10.67], [6.59, 2.45, 10.71], [4.59, 5.48, 10.78], [4.39, 3.19, 10.77], [3.28, 0.07, 12.68], [3.48, 2.35, 12.71], [7.7, 5.59, 12.77], [1.2, 3.09, 12.81], [4.4, 5.46, 14.48], [4.47, 3.18, 14.59], [0.05, 0.06, 14.62], [6.59, 2.34, 14.74], [5.61, 6.21, 16.4], [3.29, 2.46, 16.44], [7.9, 5.48, 16.5], [7.7, 3.2, 16.54], [6.59, 0.07, 18.41], [6.79, 2.35, 18.45], [4.4, 5.59, 18.51], [4.5, 3.09, 18.54], [7.7, 5.46, 20.21], [1.17, 3.18, 20.32], [3.36, 0.06, 20.35], [3.28, 2.34, 20.47], [2.31, 6.21, 22.14], [6.59, 2.46, 22.17], [4.6, 5.48, 22.23], [4.4, 3.2, 22.27], [3.28, 0.07, 24.14], [3.48, 2.35, 24.16], [7.7, 5.59, 24.23], [1.2, 3.08, 24.27], [4.39, 5.46, 25.95], [4.45, 3.19, 26.05], [0.07, 0.08, 26.07], [6.56, 2.34, 26.16], [3.34, 0.07, 27.86], [3.31, 2.5, 27.92], [7.83, 5.45, 27.91], [7.72, 3.16, 27.94], [1.39, 3.38, 46.41], [7.77, 5.54, 46.97], [6.58, 0.03, 45.05], [6.58, 2.37, 44.95], [7.7, 3.16, 43.05], [3.29, 2.38, 43.1], [6.58, 0.03, 41.19], [6.58, 2.37, 41.19], [7.69, 3.16, 39.3], [7.69, 5.49, 39.3], [6.58, 0.03, 37.4], [6.58, 2.37, 37.4], [7.69, 3.16, 35.51], [3.28, 2.37, 35.51], [6.58, 0.04, 33.64], [6.59, 2.37, 33.62], [7.68, 3.14, 31.72], [3.28, 2.38, 31.74], [6.54, 0.1, 29.85], [6.63, 2.39, 29.81], [3.58, 0.25, 46.41], [3.35, 2.42, 46.97], [4.39, 3.15, 45.05], [4.39, 5.49, 44.95], [3.28, 0.04, 43.05], [7.71, 5.5, 43.1], [4.39, 3.16, 41.19], [4.39, 5.49, 41.19], [3.27, 0.03, 39.3], [3.28, 2.37, 39.3], [4.39, 3.16, 37.4], [4.39, 5.49, 37.4], [3.27, 0.03, 35.51], [7.69, 5.49, 35.51], [4.39, 3.15, 33.64], [4.38, 5.49, 33.62], [3.31, 0.05, 31.79], [7.71, 5.49, 31.73], [4.45, 3.08, 29.86], [4.37, 5.47, 29.89]], "relaxed_positions_A": [[0.35, 0.28, 7.52], [6.77, 2.39, 6.85], [4.48, 5.66, 6.79], [4.72, 3.4, 7.47], [7.67, 5.45, 8.76], [7.72, 3.14, 8.79], [5.48, 6.21, 8.79], [3.24, 2.29, 8.99], [2.3, 6.19, 10.67], [6.59, 2.45, 10.71], [4.59, 5.48, 10.78], [4.39, 3.19, 10.77], [3.28, 0.07, 12.68], [3.48, 2.35, 12.71], [7.7, 5.59, 12.77], [1.2, 3.09, 12.81], [4.4, 5.46, 14.48], [4.47, 3.18, 14.59], [0.05, 0.06, 14.62], [6.59, 2.34, 14.74], [5.61, 6.21, 16.4], [3.29, 2.46, 16.44], [7.9, 5.48, 16.5], [7.7, 3.2, 16.54], [6.59, 0.07, 18.41], [6.79, 2.35, 18.45], [4.4, 5.59, 18.51], [4.5, 3.09, 18.54], [7.7, 5.46, 20.21], [1.17, 3.18, 20.32], [3.36, 0.06, 20.35], [3.28, 2.34, 20.47], [2.31, 6.21, 22.14], [6.59, 2.46, 22.17], [4.6, 5.48, 22.23], [4.4, 3.2, 22.27], [3.29, 0.07, 24.14], [3.49, 2.35, 24.17], [7.7, 5.58, 24.24], [1.2, 3.08, 24.27], [4.39, 5.47, 25.95], [4.45, 3.2, 26.05], [0.06, 0.08, 26.07], [6.56, 2.35, 26.18], [3.34, 0.08, 27.85], [3.3, 2.51, 27.92], [7.83, 5.45, 27.92], [7.72, 3.16, 27.97], [1.4, 3.37, 46.42], [7.77, 5.54, 46.98], [6.59, 0.03, 45.06], [6.59, 2.37, 44.96], [7.71, 3.16, 43.06], [3.3, 2.38, 43.11], [6.59, 0.03, 41.2], [6.59, 2.37, 41.2], [7.7, 3.16, 39.31], [7.7, 5.49, 39.31], [6.59, 0.03, 37.42], [6.59, 2.37, 37.42], [7.7, 3.16, 35.52], [3.28, 2.37, 35.52], [6.58, 0.04, 33.64], [6.59, 2.37, 33.64], [7.68, 3.14, 31.72], [3.28, 2.38, 31.75], [6.54, 0.1, 29.85], [6.63, 2.39, 29.83], [3.59, 0.25, 46.42], [3.36, 2.42, 46.98], [4.39, 3.15, 45.06], [4.4, 5.49, 44.96], [3.29, 0.03, 43.06], [7.72, 5.5, 43.11], [4.39, 3.16, 41.2], [4.39, 5.49, 41.2], [3.28, 0.03, 39.31], [3.28, 2.37, 39.31], [4.39, 3.16, 37.42], [4.39, 5.49, 37.42], [3.28, 0.03, 35.52], [7.7, 5.49, 35.52], [4.4, 3.15, 33.64], [4.39, 5.49, 33.64], [3.31, 0.05, 31.79], [7.71, 5.49, 31.75], [4.44, 3.08, 29.86], [4.38, 5.47, 29.9]], "largest_force_eV_per_A": 0.044}, "notes_on_the_results": {"warnings": ["r²SCAN all but closes Cu₂SnS₃'s gap, so its edges are less sure."]}, "run_times": ["structure search with the learned potential PET-MAD and D3 (88 atoms): 235 s on 16 vCPUs (AMD EPYC).", "r²SCAN+rVV10 potentials and edges of a bulk crystal in our DFT code, 2 runs (2 to 12 atoms): 4 to 27 s each on 16 vCPUs (AMD EPYC, Intel Xeon).", "HSE06 band edges of a bulk crystal in our DFT code, 2 runs (2 to 12 atoms): 9 to 27 s each on 16 vCPUs (AMD EPYC, Intel Xeon).", "r²SCAN+rVV10 relaxation of a slab in our DFT code, 5 runs (40 to 88 atoms): 24 to 284 s each on 16 vCPUs (AMD EPYC, Intel Xeon).", "r²SCAN+rVV10 single point of a slab in our DFT code, 5 runs (40 to 88 atoms): 23 to 153 s each on 16 vCPUs (AMD EPYC)."]}